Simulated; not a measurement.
{"material": "Fm-3m LaSe(100) on Pnma MoO₃(100)", "family": "metals on semiconductors and insulators", "design": {"substrate": "MoO3", "film": "LaSe", "fit": 1}, "method": "Our DFT code. r²SCAN+rVV10 with PAW at 480 eV and a dipole correction, on two stoichiometric slabs that meet at one interface, in vacuum. A metal's slab is about 12 Å thick, and another's about 18 to 22 Å, or less in the densest crystals. The learned potential PET-MAD, with D3, thins the strained film, relaxes each slab's far face, and searches the placings of a few stored endings. It moves a magnetic metal, and some other magnets, only as a whole, and those thin as a usual metal does. For up to three pairs of endings, DFT then relaxes up to 6 Å on each side of the interface, with the rest of the film rigid, and the same atoms of each slab alone. The values are those of the pair with the highest work of separation less the cost of its two cuts, which is the potential's less what the bare slabs gain in DFT. Band edges are the unstrained bulk crystals' in HSE06, plus spin–orbit shifts from r²SCAN in VASP where an element is as heavy as Cu (in a magnet, only with Se, Br, Te or I). They are lined up by the atoms' potentials in each slab's middle, and followed to the interface along any field there. Where a metal's carriers enter r²SCAN's own bands, they are read just behind the relaxed atoms. The crystals were relaxed once beforehand in VASP's r²SCAN+rVV10, and PET-MAD ranked their faces.", "check_against_measurements": {"summary": "The barriers were compared with published measurements on 249 pairs, whatever face was measured and with a pair's two barriers related by its measured gap, and were 0.45 eV off for electrons and 0.53 for holes (root mean square), with the largest misses on wide gaps. Their differences between two substrates under one metal beat predicting none, though for electrons only narrowly without the gaps of over 5 eV, but those between two metals on one substrate didn't: they were 0.44 eV off against 0.38, though 70% of those measured at 0.2 eV or more had the right sign. The works were compared with those of 62 pairs, mostly from liquid drops on ceramics or glass and then raised by 28% (the median by which the solid metals' calculated surface energies exceed their liquids' measured surface tensions), and were 0.76 J/m² too high on average, most of all on nitrides, SiC and diamond, and their differences were worse than predicting none (1.04 against 0.54 J/m²). The dipole is unchecked. Where two metals' barriers were calculated to differ by 0.65 eV or more, the measured difference was typically a third of that, so a ranking of metals is the calculation's, and may not hold in real contacts. The 25 electron barriers that were calculated at 0.6 eV or less, with 1.5 eV or more for holes, were 0.5 eV too low on average. About a fifth of the library was added after this comparison: most of its magnets, ordered alloys and semimetals, every crystal of over 24 atoms, and those with Pr, Nd or a noble gas. Eleven electron barriers with those metals, seven of them Cr's, were then 0.77 eV off, or 0.43 without Cr on BN, which was 2.2 eV too low. Three more were stopped unfinished.", "properties": {"electron barrier": {"bar": "missed, with an error in a change of substrate of 0.63 eV, against a bar of 0.40 and 1.31 for predicting no change", "least_change_taken_as_resolved": "0.65 eV"}, "hole barrier": {"bar": "missed, with an error in a change of substrate of 0.80 eV, against a bar of 0.40 and 1.71 for predicting no change", "least_change_taken_as_resolved": "0.8 eV"}}, "failed": {"a barrier's change between two metals on one substrate": "an error of 0.44 eV, against a bar of 0.40 and 0.38 for predicting no change", "work of separation": "an error in a change of 1.04 J/m², against a bar of 0.45 and 0.54 for predicting no change"}}, "known_limit": "Against measurements of liquid metals on crystals with a gap, this method's works of separation did worse than predicting no change. They are those of ideal, clean faces, and can be many times the measured ones, above all on diamond, SiC and nitrides.", "no_result": "In the learned potential PET-MAD the two crystals' atoms mix at once, so the search found no abrupt interface.", "run_times": ["r²SCAN+rVV10 potentials and edges of a bulk crystal in our DFT code (16 atoms): 6 s on 16 vCPUs (AMD EPYC).", "HSE06 band edges of a bulk crystal in our DFT code (16 atoms): 13 s on 16 vCPUs (Intel Xeon)."]}